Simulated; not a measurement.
{"property": "nucleation of a metal on a surface: a small cluster, flat against heaped", "metal": "Sn", "atoms": 5, "substrate": "monolayer 1T-SnS₂", "series": ["Sn clusters on monolayer 1T-SnS₂, by the number of atoms", "Clusters of 5 atoms on monolayer 1T-SnS₂, by the metal", "Clusters of 5 Sn atoms, by the substrate"], "slab": "It's one free-standing layer. Its cell has 48 atoms.", "method": "Plane-wave PAW DFT, with a dipole correction, a 2×2 k-mesh and 0.03 eV of Gaussian smearing, from which the energies are extrapolated to none. r²SCAN+rVV10 (cutoff 450 eV) chose the structures. PBEsol (420 eV) and rev-vdW-DF2 (420 eV) relaxed those again wherever they give a value, with no wider search. Each of these has its own lattice constant. In the DFT code each final energy had a search for lower electronic states with collinear spins, which doesn't try every magnetic order. There is no spin–orbit, zero-point or thermal term, and no vibrations were calculated. The free atom is in each method's lowest state, which needn't be the real atom's.", "search": "The learned potentials PET-MAD-S v1.6.0 and PET-OMat-S v1.0.0 (with D3) and a third one relaxed 470 random, grown and altered starts, and any that split or came within 4.3 Å of its periodic image was dropped. r²SCAN+rVV10 at 450 eV on a 1×1 k-mesh shifted off Γ began to relax 25 of their low structures, and went on with 9, of which 3 had the full settings. A potential also chose some of the relaxations' steps, but every structure here ends on DFT's own forces (at most 0.06 eV/Å, or 0.08 in the other relaxed methods).", "definitions": "A cluster is heaped if an atom sits on top of others, or stands over 1.2 Å above one and clearly further from the slab, so an upright one counts. Any other is called flat, and can be tilted, puckered or even three-dimensional. Either may be a saddle. One under which a bond of the slab has parted counts apart, as reacted. Reactions, alloying and defects weren't searched for. But for their difference, the energies are of the lower of flat and heaped, and a positive binding is a gain.", "known_errors": "This method missed our own marks against measurements. In r²SCAN+rVV10, dimers' binding on metals had a median error of 47% (0.09 eV; always guessing the measured median gives 34%), too strong in 6 of 14, with the right sign in 10 of 11 changes over 0.1 eV. Lone atoms' binding, nearly all on metals, had a median error of 26% (0.53 eV; always guessing the measured median gives 15%), too strong in 21 of 26, with the right sign in 48 of 62 changes over 0.1 eV. Whether the flat cluster of six is the lower gave the observed wetting in 50 of 59 pairs, and wrongly said 'wets' in 9 and 'does not wet' in 0, while guessing that metals alone are wetted gets 50. No nitride, silica or passivated face was among these. A search of twice the effort from another seed, on 25 random pairs of this sort, ended over 0.1 eV lower for 8 of 129 structures and as much higher for 1 (by at most 1.2 eV, or 11% of that one's binding against free atoms). It found 6 forms that the first hadn't, and missed 3. With a denser mesh (and a metal one layer thicker) or a wider sheet, the binding per atom of 12 clusters of four against free atoms moved by at most 0.09 eV (2%). Heaped less flat moved by at most 0.11 eV (10% of its mean size), but for one case whose new search missed the lowest heap, by 2.0 eV.", "doubts": ["Some of these results are doubtful; see the notes after them."], "energies_eV": {"heaped less flat, for the whole cluster (positive if flat is lower)": {"r²SCAN+rVV10": 0.08, "PBEsol": 0.13, "rev-vdW-DF2": 0.28}, "binding per atom, against lone adatoms": {"r²SCAN+rVV10": 0.4, "PBEsol": 0.09, "rev-vdW-DF2": 0.03}, "binding of the last atom, against a lone adatom": {"r²SCAN+rVV10": 0.24, "PBEsol": 0.07, "rev-vdW-DF2": -0.04}, "binding per atom, against free atoms": {"r²SCAN+rVV10": 2.72, "PBEsol": 3.02, "rev-vdW-DF2": 2.89}, "binding against two clusters, of 3 and 2 atoms": {"r²SCAN+rVV10": 1.03, "PBEsol": 0.59, "rev-vdW-DF2": 0.41}}, "agreement_on_the_sign": {"heaped less flat, for the whole cluster (positive if flat is lower)": "all 3 methods agree", "binding per atom, against lone adatoms": "too close to tell, as a value is within 0.04 eV of zero"}, "structures_in_r²SCAN+rVV10": {"surface_cell_ang": [[14.62, 0.0], [7.31, 12.66]], "flat": {"shape": "planar", "raised_atoms": 0, "distances_between_neighbours_ang": [2.9, 3.03, 3.09, 3.17, 3.17, 3.19, 3.23], "each_atom's_nearest_in_the_slab_ang": ["S 2.56", "S 2.58", "S 2.70, S 2.77", "S 2.56", "S 2.50"], "heights_over_the_clean_slab's_highest_atom_but_H_ang": [2.51, 2.51, 2.01, 2.41, 2.4], "largest_move_of_a_slab_atom_but_H_ang": 0.32, "bader_charge_e": 1.86, "atoms'_Hirshfeld_moments_muB": [0.0, 0.0, 0.0, 0.0, 0.0], "moment_of_the_cell_muB": 0.0, "highest_filled_and_lowest_empty_level_on_the_mesh_from_the_vacuum_eV": [-4.5, -4.3], "binding_within_the_cluster_lifted_off_and_frozen_eV": 10.69, "binding_of_that_frozen_cluster_to_the_slab_eV": 2.93, "distance_to_its_periodic_image_ang": 8.9, "atoms_from_its_middle_ang": ["Sn 0.35 -1.06 0.14", "Sn -1.99 1.17 0.14", "Sn -2.62 -1.75 -0.36", "Sn 3.17 -0.37 0.04", "Sn 1.09 2.02 0.03"], "nearest_slab_atoms_ang": ["S 1.20 1.84 -2.46", "S 2.97 -1.25 -2.36", "S -0.62 -1.31 -2.22", "S -2.44 1.81 -2.31", "S -4.40 -1.25 -2.33"]}, "heaped": {"shape": "three-dimensional", "raised_atoms": 1, "distances_between_neighbours_ang": [2.87, 2.89, 2.92, 2.93, 2.98, 3.16, 3.25], "each_atom's_nearest_in_the_slab_ang": ["S 2.66, S 2.77", "S 2.55", "S 4.50", "S 2.61", "S 2.99"], "heights_over_the_clean_slab's_highest_atom_but_H_ang": [1.97, 2.39, 4.06, 2.5, 2.82], "largest_move_of_a_slab_atom_but_H_ang": 0.15, "bader_charge_e": 1.43, "atoms'_Hirshfeld_moments_muB": [0.0, 0.0, 0.0, 0.0, 0.0], "moment_of_the_cell_muB": 0.0, "work_function_eV": 4.41, "binding_within_the_cluster_lifted_off_and_frozen_eV": 10.97, "binding_of_that_frozen_cluster_to_the_slab_eV": 2.57, "distance_to_its_periodic_image_ang": 8.9, "atoms_from_its_middle_ang": ["Sn -1.58 -2.42 -0.78", "Sn 0.63 2.94 -0.36", "Sn 0.22 -1.47 1.32", "Sn 1.92 0.26 -0.25", "Sn -1.20 0.69 0.07"], "nearest_slab_atoms_ang": ["S -0.05 2.83 -2.80", "S 1.70 -0.34 -2.78", "S -0.12 -3.53 -2.70", "S -1.95 -0.38 -2.61", "S -3.82 -3.60 -2.73"]}}, "lone_adatom": {"binding_against_the_free_atom_eV": {"r²SCAN+rVV10": 2.32, "PBEsol": 2.93, "rev-vdW-DF2": 2.87}, "in_r²SCAN+rVV10": {"each_atom's_nearest_in_the_slab_ang": ["S 2.61, S 2.61, S 2.62"], "heights_over_the_clean_slab's_highest_atom_but_H_ang": [1.66], "largest_move_of_a_slab_atom_but_H_ang": 0.1, "bader_charge_e": 1.0, "atoms'_Hirshfeld_moments_muB": [0.0], "moment_of_the_cell_muB": 0.0, "highest_filled_and_lowest_empty_level_on_the_mesh_from_the_vacuum_eV": [-4.79, -4.74]}}, "free_atom's_unpaired_electrons": {"r²SCAN+rVV10": 2.0, "PBEsol": 2.0, "rev-vdW-DF2": 2.0, "HSE06+D3(BJ)": 2.0}, "clean_slab_in_r²SCAN+rVV10": {"band_edges_from_the_vacuum_on_a_3x3_mesh_through_Gamma_eV": [-7.12, -5.16]}, "other_runs": "Those of the lone adatom, the clean slab and the other references are in this pair's record of two atoms, and each smaller cluster's in its own.", "notes_on_the_results": {"doubts": ["The program questioned the state or energy of the flat cluster of 4 in HSE06+D3(BJ) (excitonic_instability), the free atom in PBEsol (fractionally_occupied_shell) and the free atom in rev-vdW-DF2 (fractionally_occupied_shell)."]}, "run_times": ["relaxations with a learned potential, and not DFT, 5 runs (53 atoms): 1 to 20 s each on one shared H100.", "search for a cluster's structures on the learned potential PET-MAD-S v1.6.0 (53 atoms): 164 s on 8 vCPUs (Intel Xeon).", "search for a cluster's structures on the learned potential PET-OMat-S v1.0.0 (53 atoms): 184 s on 8 vCPUs (AMD EPYC).", "r²SCAN+rVV10 points of a first look at a cluster, in the DFT code, 13 runs (53 atoms): 10 to 16 s each on one H100.", "r²SCAN+rVV10 points of a first look at a cluster (first steps chosen on PET-MAD-S v1.6.0, corrected to them), in the DFT code, 8 runs (53 atoms): 17 to 30 s each on one H100.", "r²SCAN+rVV10 points of a first look at a cluster (first steps chosen on PET-OMat-S v1.0.0, corrected to them), in the DFT code, 4 runs (53 atoms): 16 to 23 s each on one H100.", "r²SCAN+rVV10 points that relax a cluster, in the DFT code, 4 runs (53 atoms): 8 to 13 s each on one H100.", "r²SCAN+rVV10 points that relax a cluster (first steps chosen on PET-OMat-S v1.0.0, corrected to them), in the DFT code, 2 runs (53 atoms): 18 to 30 s each on one H100.", "r²SCAN+rVV10 points that relax a cluster (first steps chosen on PET-MAD-S v1.6.0, corrected to them), in the DFT code, 3 runs (53 atoms): 20 to 27 s each on one H100.", "r²SCAN+rVV10 points that relax a cluster, with the search for lower states, in the DFT code (53 atoms): 17 s on one H100.", "r²SCAN+rVV10 points that relax a cluster, with the search for lower states (first steps chosen on PET-OMat-S v1.0.0, corrected to them), in the DFT code (53 atoms): 26 s on one H100.", "r²SCAN+rVV10 points that relax a cluster, with the search for lower states (first steps chosen on PET-MAD-S v1.6.0, corrected to them), in the DFT code (53 atoms): 32 s on one H100.", "PBEsol points that relax a cluster, with the search for lower states, in the DFT code (53 atoms): 15 s on one H100.", "rev-vdW-DF2 points that relax a cluster, with the search for lower states, in the DFT code (53 atoms): 17 s on one H100.", "r²SCAN+rVV10 single points of a cluster lifted off its slab, with the search for lower states, in the DFT code, 2 runs (5 atoms): 11 to 16 s each on one H100.", "PBEsol points that relax a cluster, with the search for lower states (first steps chosen on PET-OMat-S v1.0.0, corrected to them), in the DFT code (53 atoms): 20 s on one H100.", "rev-vdW-DF2 points that relax a cluster, with the search for lower states (first steps chosen on PET-OMat-S v1.0.0, corrected to them), in the DFT code (53 atoms): 22 s on one H100."]}